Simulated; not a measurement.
{"series": "Reactions of IrCl(CO)3 in the gas: oxidative addition", "what_changes": "the other molecule", "about": "These values are gathered from the members' own records, and the series may have further members that aren't given here. A pair of members is compared in the methods that have both. The methods disagree on it if two put it in opposite orders, each by more than any stated margin, and it's otherwise too close to tell if one is within that margin. Signs are counted likewise. A percentage is null where the mean size is within the margin. Agreement between methods doesn't show that they're right.", "quantities": [{"quantity": "the reaction's enthalpy at 298 K, in kJ/mol", "methods_and_checks": ["Single points in def2-TZVPD in PySCF, on ωB97X-D3(BJ) structures (or in a few cases ωB97X-V's) that the learned potential OrbMol-v2 proposed, with harmonic thermal terms. Each is one reaction of free molecules in the gas, which was listed by rule, and the pair may react faster in another way. Against measurements on small molecules, ωB97M-V missed three of our five marks. Its reaction enthalpies are off by 7 kJ/mol on average (8%) in 27 cases with no transition metal, which passed, and by 20 (24%) in 14 with one, which missed. Its 16 rates of abstraction are off threefold on average, which passed. Its 12 other rates are off twentyfold, and their changes between like cases by 106%, which missed. The worst are its only two of transition metals: Ti(NMe2)4 with NH3 is ten million times too slow, for no known reason, and Fe(CO)4 with H2, which changes spin, 20,000 times too fast. Its 20 activation energies are off by 7 kJ/mol (42%), which missed. In that order CCSD(T), which lacks that Ti case, is off by 6%, 16%, elevenfold, eightfold and 21%. Four more cases have no calculated rate. Nearly all the rates are of silanes and germanes, and none is of Mo, W, Ru, Rh or Ir, nor of an exchange between centres, a silylation, an addition to an oxo or a transfer of O."], "members": [{"member": "IrCl(CO)3 + CH3CH2I → Ir(C2H5)ClI(CO)3", "note": "Its own record has doubts.", "ωB97M-V": -52.7, "PW6B95-D3(BJ)": -39.8, "PBE0-D3(BJ)": -48.6, "r²SCAN-D4": -50.7}, {"member": "IrCl(CO)3 + CH3OH → IrH(CH3O)Cl(CO)3", "note": "Its own record has doubts.", "ωB97M-V": 48.7, "PW6B95-D3(BJ)": 64.1, "PBE0-D3(BJ)": 57.7, "r²SCAN-D4": 39.7}, {"member": "IrCl(CO)3 + CH4 → IrH(CH3)Cl(CO)3", "note": "Its own record has doubts.", "ωB97M-V": 39.3, "PW6B95-D3(BJ)": 62.0, "PBE0-D3(BJ)": 48.1, "r²SCAN-D4": 48.4}, {"member": "IrCl(CO)3 + H2 → IrH2Cl(CO)3", "note": "Its own record has doubts.", "ωB97M-V": -36.9, "PW6B95-D3(BJ)": -13.1, "PBE0-D3(BJ)": -27.2, "r²SCAN-D4": -22.9}, {"member": "IrCl(CO)3 + H2O → IrH(OH)Cl(CO)3", "note": "Its own record has doubts.", "ωB97M-V": 48.9, "PW6B95-D3(BJ)": 65.6, "PBE0-D3(BJ)": 58.9, "r²SCAN-D4": 44.1}, {"member": "IrCl(CO)3 + HCl → IrHCl2(CO)3", "note": "Its own record has doubts.", "ωB97M-V": -28.0, "PW6B95-D3(BJ)": -11.3, "PBE0-D3(BJ)": -20.0, "r²SCAN-D4": -24.4}, {"member": "IrCl(CO)3 + HI → IrHClI(CO)3", "note": "Its own record has doubts.", "ωB97M-V": -72.6, "PW6B95-D3(BJ)": -58.9, "PBE0-D3(BJ)": -69.9, "r²SCAN-D4": -67.2}, {"member": "IrCl(CO)3 + N2H4 → Ir(NH2)2Cl(CO)3", "note": "Its own record has doubts.", "ωB97M-V": -39.4, "PW6B95-D3(BJ)": -26.2, "PBE0-D3(BJ)": -33.6, "r²SCAN-D4": -58.1}, {"member": "IrCl(CO)3 + NH3 → IrH(NH2)Cl(CO)3", "note": "Its own record has doubts.", "ωB97M-V": 54.4, "PW6B95-D3(BJ)": 73.3, "PBE0-D3(BJ)": 63.0, "r²SCAN-D4": 55.8}, {"member": "IrCl(CO)3 + Si2H6 → Ir(SiH3)2Cl(CO)3", "note": "Its own record has doubts.", "ωB97M-V": -110.2, "PW6B95-D3(BJ)": -85.6, "PBE0-D3(BJ)": -96.4, "r²SCAN-D4": -89.3}, {"member": "IrCl(CO)3 + SiH2Cl2 → Ir(SiH2Cl)Cl2(CO)3", "note": "Its own record has doubts.", "ωB97M-V": 10.9, "PW6B95-D3(BJ)": 25.9, "PBE0-D3(BJ)": 17.2, "r²SCAN-D4": 21.2}, {"member": "IrCl(CO)3 + SiH2Cl2 → IrH(SiHCl2)Cl(CO)3", "note": "Its own record has doubts.", "ωB97M-V": -82.1, "PW6B95-D3(BJ)": -59.1, "PBE0-D3(BJ)": -74.3, "r²SCAN-D4": -67.4}, {"member": "IrCl(CO)3 + SiH4 → IrH(SiH3)Cl(CO)3", "note": "Its own record has doubts.", "ωB97M-V": -60.3, "PW6B95-D3(BJ)": -39.7, "PBE0-D3(BJ)": -55.1, "r²SCAN-D4": -50.4}], "agreement": {"margin": 4.0, "all methods": {"on_each_member's_sign": {"agree": 13, "disagree": 0}, "on_each_pair's_order": {"agree": 69, "disagree": 4, "too_close_to_tell": 5}}, "PW6B95-D3(BJ) against ωB97M-V": {"on_each_member's_sign": {"agree": 13, "disagree": 0}, "on_each_pair's_order": {"agree": 71, "disagree": 0, "too_close_to_tell": 7}, "mean_difference": 18.2, "mean_absolute_difference_as_percent_of_the_mean_size": 34.7, "mean_absolute_difference_in_changes_between_members_as_percent_of_their_mean_size": 7.6}, "PBE0-D3(BJ) against ωB97M-V": {"on_each_member's_sign": {"agree": 13, "disagree": 0}, "on_each_pair's_order": {"agree": 76, "disagree": 0, "too_close_to_tell": 2}, "mean_difference": 7.68, "mean_absolute_difference_as_percent_of_the_mean_size": 14.6, "mean_absolute_difference_in_changes_between_members_as_percent_of_their_mean_size": 5.0}, "r²SCAN-D4 against ωB97M-V": {"on_each_member's_sign": {"agree": 13, "disagree": 0}, "on_each_pair's_order": {"agree": 69, "disagree": 4, "too_close_to_tell": 5}, "mean_difference": 4.52, "mean_absolute_difference_as_percent_of_the_mean_size": 18.1, "mean_absolute_difference_in_changes_between_members_as_percent_of_their_mean_size": 18.7}}}, {"quantity": "the enthalpy of the fastest path's highest saddle over the free reactants at 298 K, in kJ/mol", "methods_and_checks": ["Single points in def2-TZVPD in PySCF, on ωB97X-D3(BJ) structures (or in a few cases ωB97X-V's) that the learned potential OrbMol-v2 proposed, with harmonic thermal terms. Each is one reaction of free molecules in the gas, which was listed by rule, and the pair may react faster in another way. Against measurements on small molecules, ωB97M-V missed three of our five marks. Its reaction enthalpies are off by 7 kJ/mol on average (8%) in 27 cases with no transition metal, which passed, and by 20 (24%) in 14 with one, which missed. Its 16 rates of abstraction are off threefold on average, which passed. Its 12 other rates are off twentyfold, and their changes between like cases by 106%, which missed. The worst are its only two of transition metals: Ti(NMe2)4 with NH3 is ten million times too slow, for no known reason, and Fe(CO)4 with H2, which changes spin, 20,000 times too fast. Its 20 activation energies are off by 7 kJ/mol (42%), which missed. In that order CCSD(T), which lacks that Ti case, is off by 6%, 16%, elevenfold, eightfold and 21%. Four more cases have no calculated rate. Nearly all the rates are of silanes and germanes, and none is of Mo, W, Ru, Rh or Ir, nor of an exchange between centres, a silylation, an addition to an oxo or a transfer of O."], "members": [{"member": "IrCl(CO)3 + CH3CH2I → Ir(C2H5)ClI(CO)3", "note": "Its own record has doubts.", "ωB97M-V": 144.0, "PW6B95-D3(BJ)": 136.5, "PBE0-D3(BJ)": 131.7, "r²SCAN-D4": 121.3}, {"member": "IrCl(CO)3 + CH3OH → IrH(CH3O)Cl(CO)3", "note": "Its own record has doubts.", "ωB97M-V": 164.2, "PW6B95-D3(BJ)": 175.0, "PBE0-D3(BJ)": 167.5, "r²SCAN-D4": 148.3}, {"member": "IrCl(CO)3 + CH4 → IrH(CH3)Cl(CO)3", "note": "Its own record has doubts.", "ωB97M-V": 138.5, "PW6B95-D3(BJ)": 155.7, "PBE0-D3(BJ)": 138.1, "r²SCAN-D4": 136.8}, {"member": "IrCl(CO)3 + H2 → IrH2Cl(CO)3", "note": "Its own record has doubts.", "ωB97M-V": 41.2, "PW6B95-D3(BJ)": 58.7, "PBE0-D3(BJ)": 41.6, "r²SCAN-D4": 43.6}, {"member": "IrCl(CO)3 + H2O → IrH(OH)Cl(CO)3", "note": "Its own record has doubts.", "ωB97M-V": 182.8, "PW6B95-D3(BJ)": 190.9, "PBE0-D3(BJ)": 178.7, "r²SCAN-D4": 158.5}, {"member": "IrCl(CO)3 + HCl → IrHCl2(CO)3", "note": "Its own record has doubts.", "ωB97M-V": 84.9, "PW6B95-D3(BJ)": 88.2, "PBE0-D3(BJ)": 74.8, "r²SCAN-D4": 63.0}, {"member": "IrCl(CO)3 + HI → IrHClI(CO)3", "note": "Its own record has doubts.", "ωB97M-V": 28.6, "PW6B95-D3(BJ)": 25.6, "PBE0-D3(BJ)": 12.5, "r²SCAN-D4": 6.9}, {"member": "IrCl(CO)3 + NH3 → IrH(NH2)Cl(CO)3", "note": "Its own record has doubts.", "ωB97M-V": 166.3, "PW6B95-D3(BJ)": 176.4, "PBE0-D3(BJ)": 160.5, "r²SCAN-D4": 149.2}, {"member": "IrCl(CO)3 + Si2H6 → Ir(SiH3)2Cl(CO)3", "note": "Its own record has doubts.", "ωB97M-V": 41.3, "PW6B95-D3(BJ)": 38.9, "PBE0-D3(BJ)": 33.7, "r²SCAN-D4": 34.8}, {"member": "IrCl(CO)3 + SiH2Cl2 → Ir(SiH2Cl)Cl2(CO)3", "note": "Its own record has doubts.", "ωB97M-V": 100.5, "PW6B95-D3(BJ)": 101.9, "PBE0-D3(BJ)": 94.8, "r²SCAN-D4": 94.2}, {"member": "IrCl(CO)3 + SiH2Cl2 → IrH(SiHCl2)Cl(CO)3", "note": "Its own record has doubts.", "ωB97M-V": 15.0, "PW6B95-D3(BJ)": 20.1, "PBE0-D3(BJ)": 8.2, "r²SCAN-D4": 9.6}, {"member": "IrCl(CO)3 + SiH4 → IrH(SiH3)Cl(CO)3", "note": "Its own record has doubts.", "ωB97M-V": 13.4, "PW6B95-D3(BJ)": 16.9, "PBE0-D3(BJ)": 5.9, "r²SCAN-D4": 5.5}], "agreement": {"margin": 4.0, "all methods": {"on_each_member's_sign": {"agree": 12, "disagree": 0}, "on_each_pair's_order": {"agree": 60, "disagree": 1, "too_close_to_tell": 5}}, "PW6B95-D3(BJ) against ωB97M-V": {"on_each_member's_sign": {"agree": 12, "disagree": 0}, "on_each_pair's_order": {"agree": 62, "disagree": 1, "too_close_to_tell": 3}, "mean_difference": 5.34, "mean_absolute_difference_as_percent_of_the_mean_size": 8.0, "mean_absolute_difference_in_changes_between_members_as_percent_of_their_mean_size": 12.2}, "PBE0-D3(BJ) against ωB97M-V": {"on_each_member's_sign": {"agree": 12, "disagree": 0}, "on_each_pair's_order": {"agree": 62, "disagree": 1, "too_close_to_tell": 3}, "mean_difference": -6.06, "mean_absolute_difference_as_percent_of_the_mean_size": 7.1, "mean_absolute_difference_in_changes_between_members_as_percent_of_their_mean_size": 8.4}, "r²SCAN-D4 against ωB97M-V": {"on_each_member's_sign": {"agree": 12, "disagree": 0}, "on_each_pair's_order": {"agree": 60, "disagree": 1, "too_close_to_tell": 5}, "mean_difference": -12.4, "mean_absolute_difference_as_percent_of_the_mean_size": 13.7, "mean_absolute_difference_in_changes_between_members_as_percent_of_their_mean_size": 14.3}}}]}